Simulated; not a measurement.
{"formula": "HfVGa", "space_group": "P4/nmm", "property": "magnetic ground state among collinear orders", "method": {"name": "r²SCAN", "program": "dft", "known_error": "On metals of V to Ni other than oxides and halides in our tests, it told rightly whether a magnet has a net moment or is an antiferromagnet in 82 of 96, made strong magnets' net moments 14% too large on average, and gave moments to 13 of 22 that have no magnetic order. Its competing phases and elements may have used any of our builds. Put on one zero, their energies agreed within 0.13 meV per atom in nine of ten, but about one magnetic run in fifty ended in another state."}, "notes": ["The moments are spins alone, and a site's is that within a sphere whose radius is about 0.4 of its atom's shortest bond.", "The values with spin–orbit coupling rest on a further run, with no atom moved and the spins started along c. All the others leave it out.", "Plain r²SCAN's moments in the antiferromagnetic metals that we tested were about right where the measured ones are large, but 1 to 2 μB too high where those are about 2 μB or less. Plain r²SCAN also gives moments, small or large, to many metals that have no magnetic order."], "caution": "Some of these results are doubtful; see the notes after them.", "structure": {"origin_choice": 2, "cell": {"a": 3.719, "c": 7.316}, "sites": [["Hf", "2c", 0.25, 0.25, 0.3581], ["V", "2a", 0.75, 0.25, 0], ["Ga", "2c", 0.25, 0.25, 0.7453]], "relaxed_in": "r²SCAN", "starting_structure": "a guess, made by putting other elements into another crystal's structure, and relaxing or resizing it with learned potentials"}, "values": {"magnetic_order": "antiferromagnetic", "kind_of_order_is_decided_in_this_method": true, "net_moment_μB_per_formula_unit": 0.0, "site_moments_μB": {"V": [1.12, -1.12]}, "with_spin_orbit": {"sizes_of_spin_moments_μB": {"V": 1.12}}, "without_it_on_the_same_k_points": {"sizes_of_spin_moments_μB": {"V": 1.12}}, "list_of_orders": [{"order": "the ground state's order (spins opposed in all of the V–V pairs at 2.62 Å)", "energy_meV_per_magnetic_atom": -33}, {"order": "spins opposed in half of the V–V pairs at 2.62 Å", "energy_meV_per_magnetic_atom": -3.7}, {"order": "parallel spins (0.1 μB on V)", "energy_meV_per_magnetic_atom": -1.7}, {"order": "no moments", "energy_meV_per_magnetic_atom": 0}]}, "ground_state": {"method": "r²SCAN", "program": "dft", "energy_above_hull_meV_per_atom": 15}, "notes_on_the_results": {"notes": ["By their coarse meshes of k-points, the list's energies can be several meV off.", "Spins are opposed in all of the V–V pairs at 2.63 Å and in none at 3.72 Å. The spins form alternating (100) layers, 1.9 Å apart.", "This is the lowest state found from nine collinear starts. The list's distances and energies, per V, are from rougher runs with fewer k-points, on the structure relaxed from parallel spins. With the two compared states relaxed and with the full k-points, this state lies 32 meV per V below the state without moments."]}}